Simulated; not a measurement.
{"formula": "Ir2Te3", "space_group": "Pbcn", "property": "Bader charges", "method": {"name": "r²SCAN, with Bader's analysis of the density", "program": "our DFT code", "known_error": "In our tests on over 100 crystals, our DFT code's and VASP's mean charges of an element differed by 0.01 e in the median, and by about 0.3 e at most, in perchlorates, where our DFT code's match a calculation with all the electrons."}, "notes": ["A Bader charge is not an oxidation state: in a salt it's usually smaller, and in an alloy it also counts how the atoms share the space.", "Our own script averages the atoms' charges, and gives any maximum of the density on a bond between two like atoms of a non-metal or metalloid to those atoms.", "Electrons between the atoms, as in an electride, count as an atom's unless the density has a maximum there.", "The values leave out spin–orbit coupling."], "caution": "The crystal's structure or ground state is in some doubt; see the notes after the results.", "values": {"mean_charges_e": {"Ir": -0.35, "Te": 0.24}, "mean_basin_volumes_Å3": {"Ir": 20.5, "Te": 23.8}}, "structure": {"cell": {"a": 9.589, "b": 6.791, "c": 6.907}, "sites": [["Ir", "8d", 0.1084, 0.2485, 0.0308], ["Te", "4c", 0, 0.5424, 0.25], ["Te", "8d", 0.1501, 0.1104, 0.3939]], "relaxed_in": "r²SCAN", "starting_structure": "a guess, made by putting other elements into another crystal's structure, and relaxing or resizing it with learned potentials"}, "ground_state": {"method": "r²SCAN", "program": "our DFT code", "energy_above_hull_meV_per_atom": 48, "magnetic_order": "none"}, "notes_on_the_results": {"notes": ["The remaining notes are on the crystal's structure and ground state.", "The ground state's bands, in r²SCAN, touch or overlap only slightly, and that functional can close a real gap.", "Spin–orbit coupling takes the ground state's density of states at the Fermi level from 0.07 to 0.10 per eV per atom."]}, "run_times": {"this_property": ["Our DFT code, r²SCAN single point with Bader charges (20 atoms, 200 k-points): 64 s on 16 vCPUs (Intel Xeon)."]}}